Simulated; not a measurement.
{"property": "local vibrational modes of a defect", "host": "4H-SiC", "formula": "SiC", "defect": "N on a site of C paired with an interstitial N", "symbol": "N_C–N_i", "charge": "+1", "space_group_of_the_host": "P6_3mc", "series": ["Local modes of N on a site of C paired with another defect, in 4H-SiC", "Local modes of N_C–N_i in 4H-SiC, by charge", "Local modes of N_C–N_i(+1) across hosts"], "method": "Every value is calculated by DFT, and not measured, in the plane-wave PAW program VASP 6.6.1, and is in the meta-GGA r²SCAN unless it's under another method's name. The cell has 96 sites, on the lattice of r²SCAN in our DFT code, with one mean-value k-point, a cutoff of 500 eV and the PAW files C_GW_new, N_GW_new and Si. Its charge has a uniform background, and its forces no correction for that. Each run began with a rough one in PBEsol, from neutral atoms, whose mismatch in charge can set off a BRMIX warning there. The form and spin that it starts from were the lowest at this charge in HSE06, in a search of many sites, shapes and spins in our DFT code, on an earlier build, in which this charge is stable for some Fermi levels. That leaves out states whose carrier spreads into the host's bands. Such a search misses a lower form in about 4% of cases. r²SCAN relaxed that start, and moved each light atom (N#2 and N#1) by ±0.02 Å along three axes. The other force constants began as the perfect supercell's in r²SCAN, with guessed springs for new bonds. Those that a local mode needs were then calculated, by further moves along it, until at least 95% of it lay along calculated moves. That analysis is by our own code. To compare methods, the screened hybrid HSE06 and the GGAs PBEsol and RPBE were each set to relax the defect in that cell, and to move it there along the highest of those modes, up to three (only the highest of a degenerate set), allowing for a small change in their shape. All keep that one lattice. Each method's own would change its values. There is no dispersion term, spin–orbit coupling, temperature or zero-point expansion of the lattice.", "lab_check": "For modes of heavier atoms, r²SCAN passed a check against 45 measured lines in semiconductors, with none in an oxide. It found no mode for one. Its harmonic values of the rest were 2.0% off on average and 9% at worst, and its changes between defects in one host were 8% off, with the right sign in 269 of the 270 that were over 3%. HSE06 was about 2% off, and PBEsol and RPBE 3 to 4% too low. Over both H and heavier atoms, 45 isotope shifts were 4.6% off. Most of the measured lines were read in abstracts, reviews and tables, and no mode in a gap of the host's bands was among them.", "known_error": "In 95 defects in oxides, nitrides and other crystals with wide gaps, a cell of about twice this size changed local modes by 0.5% on average and 2.6% at most, but for one that relaxed otherwise. A 2×2×2 k-mesh changed those of about 120 defects by 0.2% on average and 3% at most. Harder PAW files at 950 eV changed 115 defects' modes by 0.5% on average and 7% at most. Moving every atom changed three defects' by at most 0.2%. A mode near a band's edge can count as local in one cell and not in another, and one can be missed if it's weakly localised, above all in a gap, or if it lies mostly on a displaced neighbour. Under 1,000 cm⁻¹ HSE06's values, which come from its forces, are now and then rough. ", "definitions": "A local mode here lies outside the perfect crystal's phonon bands (over 1% above their top, or in a gap and 2.5% clear of them), and has at least 30% of its kinetic energy on the light atoms and their neighbours. The defect's other atoms may have modes of their own, which are given apart, and only where they were calculated and lie over 2% above the bands. The point group is that of the atoms within about 3 Å of the defect, to 0.05 Å. Modes that it makes degenerate are given as one, at their mean, since the cell's shape and its k-points can split them, and can lower the point group too. Wavenumbers are harmonic unless they're called anharmonic, and are for each element's commonest isotope. Whether a mode shows in infrared absorption or Raman scattering isn't calculated. A light atom's force constants and own wavenumbers are with every other atom held, along its three principal axes, and aren't lines of a spectrum. Its quartiles are those of the wavenumbers among which its kinetic energy along that axis is shared once all atoms move. Inside the host's bands these are rough, since they rest mostly on the perfect crystal's force constants, and are no sharp lines. A small v is a vacancy.", "structure_in_r²SCAN": {"shape": "One N lies on a 4-fold site of C, with 4 Si at 1.84 to 1.93 Å. One N lies 0.82 Å from a 4-fold site of C, with 1 C at 1.39 Å and 2 Si at 1.67 to 1.72 Å. Those two atoms are 2.48 Å apart. Of the host's other atoms, these have drawn apart: C–Si from 1.88 to 2.51 Å.", "point_group": "Cs", "atoms_Å": {"N#1": "0.000 0.000 0.000", "N#2": "-0.001 -1.239 2.153", "C#3": "0.000 -2.375 2.947", "Si#4": "-0.001 -1.763 0.569", "Si#5": "0.000 0.117 3.205", "Si#6": "0.001 -0.059 -1.840", "Si#7": "1.566 0.837 0.743", "Si#8": "-1.568 0.838 0.744", "Si#9": "-1.651 -2.932 3.386", "Si#10": "1.651 -2.930 3.388"}, "largest_force_left_eV/Å": 0.006}, "electrons_in_r²SCAN": {"net_spin_μB": 1, "moments_in_the_atoms'_spheres_μB": {"N#2": 0.05, "C#3": 0.41}, "least_gap_within_one_spin_at_the_k_point_eV": 1.84, "energies_of_other_net_spins_above_it_unrelaxed_eV": {"3 μB": 2.59}}, "top_of_the_host's_phonon_bands_in_r²SCAN": "956 cm⁻¹, from the force constants of a perfect cell of 160 sites. Those lack the long-range field of the longest longitudinal optical waves, which may lie higher, or in a gap. Without that field a gap among the optical bands can also close, and a mode in it then isn't listed.", "local_modes": [{"r²SCAN_wavenumber_cm⁻¹": 1309, "degeneracy": 1, "lies": "37% above the host's phonon bands", "motion": "It mainly stretches C#3–N#2.", "shares_of_its_kinetic_energy": {"C#3": 0.54, "N#2": 0.45}, "moves_for_a_longest_of_1": {"N#1": "0.00 -0.02 0.06", "N#2": "0.00 0.68 -0.51", "C#3": "0.00 -0.82 0.57"}, "changes_of_bonds_with_those_moves": {"N#2–C#3": 1.85, "N#2–Si#4": -0.29, "N#2–Si#5": -0.22}, "direction_of_N#2's_move": "53° from the c axis", "isotopes_in_r²SCAN": [{"change": "¹⁵N in place of ¹⁴N at N#2 and N#1", "wavenumber_cm⁻¹": 1289, "shift_cm⁻¹": -19.8}, {"change": "¹³C in place of ¹²C at C#3", "wavenumber_cm⁻¹": 1282, "shift_cm⁻¹": -27.0}], "by_method_cm⁻¹": {"r²SCAN": 1309, "HSE06": 1343, "PBEsol": 1302, "RPBE": 1289}, "methods'_range_as_%_of_their_mean": 4.1}, {"r²SCAN_wavenumber_cm⁻¹": 1079, "degeneracy": 1, "lies": "13% above the host's phonon bands", "shares_of_its_kinetic_energy": {"N#2": 0.75, "Si#4": 0.15, "Si#5": 0.06}, "moves_for_a_longest_of_1": {"N#2": "0.00 0.58 0.81", "Si#4": "0.00 -0.11 -0.29", "Si#5": "0.00 -0.14 -0.13"}, "changes_of_bonds_with_those_moves": {"N#2–Si#4": 1.27, "N#2–Si#5": -1.15}, "direction_of_N#2's_move": "36° from the c axis", "isotopes_in_r²SCAN": [{"change": "¹⁵N in place of ¹⁴N at N#2 and N#1", "wavenumber_cm⁻¹": 1051, "shift_cm⁻¹": -27.2}, {"change": "³⁰Si in place of ²⁸Si at Si#4", "wavenumber_cm⁻¹": 1073, "shift_cm⁻¹": -5.2}], "by_method_cm⁻¹": {"r²SCAN": 1079, "HSE06": 1081, "PBEsol": 1048, "RPBE": 1054}, "methods'_range_as_%_of_their_mean": 3.0}, {"r²SCAN_wavenumber_cm⁻¹": 1034, "degeneracy": 1, "lies": "8% above the host's phonon bands", "motion": "It's mostly a motion of other atoms, with under a tenth of its kinetic energy on N#2 and N#1.", "shares_of_its_kinetic_energy": {"C#3": 0.77, "Si#9": 0.1, "Si#10": 0.1}, "moves_for_a_longest_of_1": {"C#3": "1.00 0.00 0.00", "Si#9": "-0.23 -0.04 0.04", "Si#10": "-0.23 0.04 -0.04"}, "isotopes_in_r²SCAN": [{"change": "¹³C in place of ¹²C at C#3", "wavenumber_cm⁻¹": 1003, "shift_cm⁻¹": -31.0}], "by_method_cm⁻¹": {"r²SCAN": 1034, "HSE06": 1037, "PBEsol": 1007, "RPBE": 1018}, "methods'_range_as_%_of_their_mean": 2.9}, {"r²SCAN_wavenumber_cm⁻¹": 668, "degeneracy": 1, "lies": "in the gap between the host's phonon bands, from 627 to 740 cm⁻¹", "shares_of_its_kinetic_energy": {"Si#5": 0.14, "Si#4": 0.14, "N#2": 0.14, "C#3": 0.1, "N#1": 0.05, "Si#9": 0.05, "Si#10": 0.05}, "moves_for_a_longest_of_1": {"N#1": "0.00 0.05 0.61", "N#2": "0.00 -0.91 0.42", "C#3": "0.00 -0.73 0.53", "Si#4": "0.00 -0.17 -0.70", "Si#5": "0.00 0.60 0.41", "Si#6": "0.00 -0.07 -0.18", "Si#7": "-0.01 0.03 -0.04", "Si#8": "0.01 0.04 -0.04", "Si#9": "0.34 0.21 -0.17", "Si#10": "-0.33 0.20 -0.17"}, "changes_of_bonds_with_those_moves": {"N#2–Si#4": 0.83, "N#2–Si#5": 1.18, "N#1–Si#6": 0.8, "N#1–Si#4": -0.19, "N#1–Si#7": -0.27, "N#1–Si#8": -0.26}, "isotopes_in_r²SCAN": [{"change": "¹⁵N in place of ¹⁴N at N#2 and N#1", "wavenumber_cm⁻¹": 664, "shift_cm⁻¹": -4.3}]}, {"r²SCAN_wavenumber_cm⁻¹": 646, "degeneracy": 1, "lies": "in the gap between the host's phonon bands, from 627 to 740 cm⁻¹", "shares_of_its_kinetic_energy": {"N#1": 0.36, "Si#6": 0.06, "Si#4": 0.06, "Si#9": 0.04, "Si#10": 0.04}, "moves_for_a_longest_of_1": {"N#1": "0.02 0.96 0.28", "N#2": "0.00 0.16 -0.16", "C#3": "0.00 0.15 -0.06", "Si#4": "0.00 -0.28 0.01", "Si#5": "0.00 0.06 0.02", "Si#6": "0.00 -0.23 -0.18", "Si#7": "0.05 -0.10 0.02", "Si#8": "-0.06 -0.10 0.02", "Si#9": "-0.16 -0.16 0.06", "Si#10": "0.16 -0.16 0.06"}, "changes_of_bonds_with_those_moves": {"N#1–Si#6": 0.49, "N#1–Si#4": 1.1, "N#1–Si#7": -0.54, "N#1–Si#8": -0.49}, "direction_of_N#1's_move": "74° from the c axis", "isotopes_in_r²SCAN": [{"change": "¹⁵N in place of ¹⁴N at N#2 and N#1", "no_value": "It then mixes with other modes, or no longer counts as local."}]}], "light_atoms_in_r²SCAN": [{"atom": "N#2", "neighbours_Å": {"C#3": 1.386, "Si#4": 1.668, "Si#5": 1.717}, "principal_axes": [{"axis": "0.00 -0.80 0.60", "force_constant_eV/Å²": 48.2, "own_wavenumber_cm⁻¹": 968, "quartiles_cm⁻¹": [460, 760, 1310]}, {"axis": "0.00 0.60 0.80", "force_constant_eV/Å²": 47.6, "own_wavenumber_cm⁻¹": 961, "quartiles_cm⁻¹": [1080, 1080, 1080]}, {"axis": "1.00 0.00 0.00", "force_constant_eV/Å²": 5.92, "own_wavenumber_cm⁻¹": 339, "quartiles_cm⁻¹": [230, 270, 380]}]}, {"atom": "N#1", "neighbours_Å": {"Si#6": 1.841, "Si#4": 1.853, "Si#7": 1.925, "Si#8": 1.927}, "principal_axes": [{"axis": "0.00 -0.46 0.89", "force_constant_eV/Å²": 27.0, "own_wavenumber_cm⁻¹": 724, "quartiles_cm⁻¹": [740, 750, 770]}, {"axis": "0.03 0.89 0.46", "force_constant_eV/Å²": 19.3, "own_wavenumber_cm⁻¹": 613, "quartiles_cm⁻¹": [570, 640, 650]}, {"axis": "1.00 -0.03 -0.01", "force_constant_eV/Å²": 16.8, "own_wavenumber_cm⁻¹": 571, "quartiles_cm⁻¹": [540, 570, 610]}]}], "bonds_by_method_Å": {"N#2–C#3": {"r²SCAN": 1.386, "HSE06": 1.38, "PBEsol": 1.38, "RPBE": 1.388}, "mean from N#1 to Si#6 and Si#4": {"r²SCAN": 1.847, "HSE06": 1.846, "PBEsol": 1.851, "RPBE": 1.853}}, "host_crystal": {"primitive_cell_Å": ["3.0779 0.0000 0.0000", "-1.5390 2.6655 0.0000", "0.0000 0.0000 10.0772"], "supercell_matrices": {"96 sites": [[4, 2, 0], [-2, 2, 0], [1, 2, 1]]}}, "run_times": ["r²SCAN relaxation, force constants and local modes, in VASP, in the small cell (97 atoms): 6,881 s on 16 vCPUs (AMD EPYC).", "HSE06 relaxation and displacements, in VASP, in the small cell (97 atoms): 2,147 s on 32 vCPUs (Intel Xeon).", "PBEsol relaxation and displacements, in VASP, in the small cell (97 atoms): 641 s on 16 vCPUs (AMD EPYC).", "RPBE relaxation and displacements, in VASP, in the small cell (97 atoms): 721 s on 16 vCPUs (AMD EPYC).", "r²SCAN single point at another spin, in VASP, in the small cell (97 atoms): 146 s on 16 vCPUs (AMD EPYC)."]}